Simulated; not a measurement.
{"property": "nucleation of a metal on a surface: a small cluster, flat against heaped", "metal": "Ir", "atoms": 4, "substrate": "α-cristobalite SiO₂(101) with 2.4 OSiMe₃ and 2.4 OH per nm²", "series": ["Ir clusters on α-cristobalite SiO₂(101) with 2.4 OSiMe₃ and 2.4 OH per nm², by the number of atoms", "Clusters of 4 atoms on α-cristobalite SiO₂(101) with 2.4 OSiMe₃ and 2.4 OH per nm², by the metal", "Clusters of 4 Ir atoms, by the substrate"], "slab": "The slab was cut from the bulk crystal, with two sheets of tetrahedra. Its lowest layers are held at the bulk's places, and their cut bonds are capped with H. Its top was annealed with the learned potential PET-MAD-S 1.6, and r²SCAN+rVV10 then chose among several forms. SiMe₃ took the place of H in half of the silanols. Its cell has 160 atoms. The groups are crowded, and this is one of several ways to place them.", "method": "Plane-wave PAW DFT, with a dipole correction, a 2×2 k-mesh and 0.03 eV of Gaussian smearing, from which the energies are extrapolated to none. r²SCAN+rVV10 (cutoff 570 eV) chose the structures. PBEsol (510 eV) and rev-vdW-DF2 (510 eV) relaxed those again wherever they give a value, with no wider search. All are on r²SCAN+rVV10's lattice. HSE06+D3(BJ) (510 eV) gives single points on r²SCAN+rVV10's structures. In the DFT code each final energy had a search for lower electronic states with collinear spins, which doesn't try every magnetic order. There is no spin–orbit, zero-point or thermal term, and no vibrations were calculated. The free atom is in each method's lowest state, which needn't be the real atom's.", "search": "The learned potentials PET-MAD-S v1.6.0 and PET-OMat-S v1.0.0 (with D3) and a third one relaxed 602 random, grown and altered starts, some of them as deep as the lone adatom, and any that split or came within 4.3 Å of its periodic image was dropped. r²SCAN+rVV10 at 450 eV on a 1×1 k-mesh shifted off Γ began to relax 53 of their low structures, and went on with 8, of which 5 had the full settings. A potential also chose some of the relaxations' steps, but every structure here ends on DFT's own forces (at most 0.06 eV/Å, or 0.08 in the other relaxed methods). PBEsol's values for the flat cluster of 3 are from another structure, which another search had chosen, and which is 0.25 eV lower in that method.", "definitions": "A cluster is heaped if an atom sits on top of others, or stands over 1.2 Å above one and clearly further from the slab, so an upright one counts. Any other is called flat, and can be tilted, puckered or even three-dimensional. Either may be a saddle. One under which a bond of the slab has parted counts apart, as reacted. Reactions, alloying and defects weren't searched for. But for their difference, the energies are of the lower of flat and heaped, and a positive binding is a gain.", "known_errors": "This method missed our own marks against measurements. In r²SCAN+rVV10, dimers' binding on metals had a median error of 47% (0.09 eV; always guessing the measured median gives 34%), too strong in 6 of 14, with the right sign in 10 of 11 changes over 0.1 eV. Lone atoms' binding, nearly all on metals, had a median error of 26% (0.53 eV; always guessing the measured median gives 15%), too strong in 21 of 26, with the right sign in 48 of 62 changes over 0.1 eV. Whether the flat cluster of six is the lower gave the observed wetting in 50 of 59 pairs, and wrongly said 'wets' in 9 and 'does not wet' in 0, while guessing that metals alone are wetted gets 50. No nitride, silica or passivated face was among these. A search of twice the effort from another seed, on 25 random pairs of this sort, ended over 0.1 eV lower for 8 of 129 structures and as much higher for 1 (by at most 1.2 eV, or 11% of that one's binding against free atoms). It found 6 forms that the first hadn't, and missed 3. With a denser mesh (and a metal one layer thicker) or a wider sheet, the binding per atom of 12 clusters of four against free atoms moved by at most 0.09 eV (2%). Heaped less flat moved by at most 0.11 eV (10% of its mean size), but for one case whose new search missed the lowest heap, by 2.0 eV.", "doubts": ["Some of these results are doubtful; see the notes after them."], "note": "Its flat form's atoms differ in height by 1.1 Å, so that form isn't a level layer. Its heaped form reaches 1.0 Å deeper than the flat one, into the surface or a hollow of it, and so isn't a mound on top.", "energies_eV": {"heaped less flat, for the whole cluster (positive if flat is lower)": {"r²SCAN+rVV10": 0.33, "rev-vdW-DF2": 0.26, "HSE06+D3(BJ)": 0.05}, "binding per atom, against lone adatoms": {"r²SCAN+rVV10": 2.08, "rev-vdW-DF2": 2.16, "HSE06+D3(BJ)": 1.82}, "binding of the last atom, against a lone adatom": {"r²SCAN+rVV10": 2.77, "rev-vdW-DF2": 3.03}, "energy per atom over the bulk metal": {"r²SCAN+rVV10": 3.66, "rev-vdW-DF2": 3.59}, "binding per atom, against free atoms": {"r²SCAN+rVV10": 3.92, "rev-vdW-DF2": 4.12, "HSE06+D3(BJ)": 3.48}, "binding against two clusters, of 2 and 2 atoms": {"r²SCAN+rVV10": 4.29, "rev-vdW-DF2": 4.37, "HSE06+D3(BJ)": 3.87}}, "agreement_on_the_sign": {"heaped less flat, for the whole cluster (positive if flat is lower)": "too close to tell, as a value is within 0.05 eV of zero", "binding per atom, against lone adatoms": "all 3 methods agree"}, "reacted_over_the_lowest_intact_in_r²SCAN+rVV10_eV": -2.78, "structures_in_r²SCAN+rVV10": {"surface_cell_ang": [[12.86, 0.0], [-2.05, 12.69]], "flat": {"shape": "three-dimensional", "raised_atoms": 0, "distances_between_neighbours_ang": [2.38, 2.39, 2.41, 2.46, 2.53], "each_atom's_nearest_in_the_slab_ang": ["H 2.00, H 2.13, C 2.37, O 2.60", "H 2.02, H 2.03, C 2.43, Si 2.44, C 2.45", "H 2.23, H 2.51, C 2.61, O 2.89", "H 1.98, H 2.00, H 2.24, C 2.43, C 2.47, Si 2.56"], "heights_over_the_clean_slab's_highest_atom_but_H_ang": [-1.67, -0.58, -1.59, -0.89], "largest_move_of_a_slab_atom_but_H_ang": 1.11, "bader_charge_e": -0.1, "atoms'_Hirshfeld_moments_muB": [0.1, 0.6, 0.7, 0.4], "moment_of_the_cell_muB": 2.0, "highest_filled_and_lowest_empty_level_on_the_mesh_from_the_vacuum_eV": [-3.61, -3.2], "binding_within_the_cluster_lifted_off_and_frozen_eV": 12.35, "binding_of_that_frozen_cluster_to_the_slab_eV": 3.34, "distance_to_its_periodic_image_ang": 10.6, "atoms_from_its_middle_ang": ["Ir -0.98 0.82 -0.49", "Ir -1.22 -1.32 0.60", "Ir 0.91 -0.87 -0.41", "Ir 1.29 1.37 0.29"], "nearest_slab_atoms_ang": ["H 3.00 0.79 1.09", "H 0.43 3.10 0.81", "H -2.62 1.63 0.33", "H -3.16 -0.92 1.02", "H -0.53 -2.88 1.69", "H -2.91 0.87 -1.37", "H 1.88 -2.75 0.30", "H 0.45 2.39 -1.51", "C -3.18 1.68 -0.65", "C 1.31 3.77 0.61", "C -1.19 -3.67 1.23", "Si -2.51 -3.26 -0.11", "C -3.61 -1.86 0.57", "C 3.67 1.67 0.86", "H 0.70 -3.31 -0.96", "Si 3.03 3.22 -0.01", "O -0.29 2.74 -2.10", "C 1.75 -3.33 -0.64", "H 2.77 0.39 -1.82", "H 2.38 -2.92 -1.43", "H -2.98 2.63 -1.15", "O 3.23 -0.43 -2.07", "O -2.11 -3.26 -1.71", "H 0.91 4.47 -0.13", "H -4.25 -1.50 -0.23", "H -0.50 -4.40 0.83", "H 4.46 1.23 0.24", "H 1.50 4.29 1.55", "H -1.75 -4.11 2.06", "O -0.58 -1.62 -3.16", "H -4.20 -2.29 1.38", "H 4.08 1.96 1.83", "O 3.26 3.24 -1.64"]}, "heaped": {"shape": "three-dimensional", "raised_atoms": 2, "distances_between_neighbours_ang": [2.44, 2.44, 2.46, 2.46, 2.48, 2.49], "each_atom's_nearest_in_the_slab_ang": ["H 1.95, C 2.52", "H 1.93, H 2.05, C 2.30, O 2.48", "H 2.03, O 2.30, O 2.54", "H 1.90, C 2.47"], "heights_over_the_clean_slab's_highest_atom_but_H_ang": [-0.63, -1.38, -2.7, -0.58], "largest_move_of_a_slab_atom_but_H_ang": 2.6, "bader_charge_e": 0.05, "atoms'_Hirshfeld_moments_muB": [0.0, 0.0, 0.0, 0.0], "moment_of_the_cell_muB": 0.0, "highest_filled_and_lowest_empty_level_on_the_mesh_from_the_vacuum_eV": [-3.48, -2.63], "binding_within_the_cluster_lifted_off_and_frozen_eV": 12.03, "binding_of_that_frozen_cluster_to_the_slab_eV": 3.33, "distance_to_its_periodic_image_ang": 10.4, "atoms_from_its_middle_ang": ["Ir -1.33 -0.24 0.69", "Ir 0.28 1.48 -0.06", "Ir -0.07 -0.56 -1.38", "Ir 1.12 -0.68 0.75"], "nearest_slab_atoms_ang": ["H 2.97 -0.41 0.41", "H -0.50 3.02 -0.93", "H -2.08 -1.91 1.37", "H 1.80 -1.35 -1.32", "H -0.40 3.12 0.97", "H -3.14 -1.37 -0.07", "O -1.13 -0.29 -3.40", "C -0.39 3.68 0.00", "H -1.75 1.35 -1.29", "C 3.49 -1.38 0.75", "O 2.15 2.56 -1.29", "C -3.03 -2.10 0.76", "O 2.22 -1.22 -2.25", "H 3.06 -2.29 0.33", "H -0.61 -3.22 -0.94", "H 3.52 -1.45 1.84", "H 0.49 4.31 -0.13", "H 2.85 1.68 1.62", "Si -1.14 -1.82 -4.01", "H 2.05 3.23 1.88", "O 0.38 -2.34 -3.95", "H -3.87 -1.99 1.45", "O -2.30 1.73 -2.04", "Si -2.01 1.10 -3.49", "C 2.96 2.76 1.49", "Si 1.95 -2.04 -3.60", "O -2.05 -2.72 -3.06"]}, "reacted": {"shape": "planar", "distances_between_neighbours_ang": [2.5, 2.57, 2.64, 2.69, 2.76], "each_atom's_nearest_in_the_slab_ang": ["H 1.57, C 2.00, C 2.04", "H 1.58, H 1.59, C 2.08", "H 1.89, C 1.98", "C 1.99, H 2.06, H 2.09, Si 2.26"], "heights_over_the_clean_slab's_highest_atom_but_H_ang": [-0.57, -1.27, -0.44, -1.1], "slab_bonds_parted": {"C–H": 3, "C–Si": 2}, "largest_move_of_a_slab_atom_but_H_ang": 2.48, "bader_charge_e": -0.31, "atoms'_Hirshfeld_moments_muB": [0.0, 0.0, 0.0, 0.0], "moment_of_the_cell_muB": 0.0, "highest_filled_and_lowest_empty_level_on_the_mesh_from_the_vacuum_eV": [-4.56, -3.1], "distance_to_its_periodic_image_ang": 8.8, "atoms_from_its_middle_ang": ["Ir -1.17 0.13 0.28", "Ir 1.29 -0.15 -0.43", "Ir 0.40 2.25 0.40", "Ir -0.52 -2.23 -0.25"], "nearest_slab_atoms_ang": ["H -2.60 0.74 0.07", "H 2.14 -1.46 -0.61", "H 0.83 -1.03 0.80", "H 1.45 3.48 -0.58", "C -0.78 1.41 1.75", "C -2.35 -1.52 0.06", "H 1.07 -3.32 -0.98", "C 2.95 0.47 0.66", "H -0.94 0.84 -1.81", "Si -1.39 -4.29 -0.58", "Si -1.11 3.77 -0.43", "C 0.51 -4.30 -0.88", "C 2.51 3.39 -0.17", "H -0.17 0.98 2.56", "O 2.86 1.22 -1.96", "H 2.54 3.72 0.88", "H -2.85 -1.84 0.98", "H -1.64 1.96 2.16", "H 2.48 -1.75 -2.21", "H 2.67 0.84 1.66", "H -3.05 -1.50 -0.78", "H 3.67 -0.34 0.81", "Si 3.47 1.80 -0.50", "H -0.52 4.78 1.81", "H 1.04 -4.86 -0.12", "C -0.66 5.15 0.79", "O -0.70 1.11 -2.73", "H 0.67 -4.72 -1.88", "O -0.82 4.38 -1.94"]}}, "states_in_HSE06+D3(BJ)": {"flat": {"moment_of_the_cell_muB": 2.0, "highest_filled_and_lowest_empty_level_on_the_mesh_from_the_vacuum_eV": [-4.02, -2.77]}, "heaped": {"moment_of_the_cell_muB": 0.0, "highest_filled_and_lowest_empty_level_on_the_mesh_from_the_vacuum_eV": [-3.99, -2.15]}, "clean slab": {"band_edges_from_the_vacuum_on_a_2x2_mesh_through_Gamma_eV": [-7.51, -0.78]}, "D3's_part_of_heaped_less_flat_which_can_jump_with_coordination_eV": 0.02}, "lone_adatom": {"binding_against_the_free_atom_eV": {"r²SCAN+rVV10": 1.85, "PBEsol": 2.61, "rev-vdW-DF2": 1.96, "HSE06+D3(BJ)": 1.66}, "in_r²SCAN+rVV10": {"each_atom's_nearest_in_the_slab_ang": ["H 1.70, H 1.78, C 2.23, C 2.30"], "heights_over_the_clean_slab's_highest_atom_but_H_ang": [-1.31], "largest_move_of_a_slab_atom_but_H_ang": 0.74, "bader_charge_e": -0.02, "atoms'_Hirshfeld_moments_muB": [1.0], "moment_of_the_cell_muB": 1.0, "highest_filled_and_lowest_empty_level_on_the_mesh_from_the_vacuum_eV": [-4.5, -3.42]}}, "free_atom's_unpaired_electrons": {"r²SCAN+rVV10": 3.0, "PBEsol": 3.0, "rev-vdW-DF2": 3.0, "HSE06+D3(BJ)": 3.0}, "bulk_metal_cohesive_energy_eV": {"r²SCAN+rVV10": 7.58, "PBEsol": 8.38, "rev-vdW-DF2": 7.71}, "clean_slab_in_r²SCAN+rVV10": {"band_edges_from_the_vacuum_on_a_2x2_mesh_through_Gamma_eV": [-6.86, -0.93]}, "other_runs": "Those of the lone adatom, the clean slab and the other references are in this pair's record of two atoms, and each smaller cluster's in its own.", "notes_on_the_results": {"doubts": ["Under the lone adatom, a slab atom over 4.5 Å away moved by 0.7 Å, so its energy may include a change of the surface itself.", "The lone adatom lies 1.3 Å below the slab's highest atom but H, and so in the surface or a hollow of it.", "Under the flat cluster of 3, a slab atom over 4.5 Å away moved by 2.5 Å, so its energy may include a change of the surface itself.", "An atom of the flat cluster of 3 lies 1.9 Å below the slab's highest atom but H, and so in the surface or a hollow of it.", "Under the heaped cluster of 3, a slab atom over 4.5 Å away moved by 0.4 Å, so its energy may include a change of the surface itself.", "An atom of the heaped cluster of 3 lies 2.0 Å below the slab's highest atom but H, and so in the surface or a hollow of it.", "Under the flat cluster, a slab atom over 4.5 Å away moved by 1.0 Å, so its energy may include a change of the surface itself.", "An atom of the flat cluster lies 1.7 Å below the slab's highest atom but H, and so in the surface or a hollow of it.", "Under the heaped cluster, a slab atom over 4.5 Å away moved by 2.6 Å, so its energy may include a change of the surface itself.", "An atom of the heaped cluster lies 2.7 Å below the slab's highest atom but H, and so in the surface or a hollow of it.", "No energy in PBEsol is given that would use r²SCAN+rVV10's heaped cluster of 4. ", "With 1, 2, 3 and 4 Ir a reacted structure lies lower in r²SCAN+rVV10, so the intact ones that the energies use are only metastable."]}, "run_times": ["relaxations with a learned potential, and not DFT, 5 runs (164 atoms): 1 to 28 s each on one shared H100.", "search for a cluster's structures on the learned potential PET-MAD-S v1.6.0 (164 atoms): 1,764 s on 8 vCPUs (Intel Xeon).", "search for a cluster's structures on the learned potential PET-OMat-S v1.0.0 (164 atoms): 1,904 s on 8 vCPUs (AMD EPYC).", "r²SCAN+rVV10 points of a first look at a cluster, in the DFT code, 11 runs (164 atoms): 224 to 1,060 s each on 8 vCPUs (AMD EPYC, Intel Xeon).", "r²SCAN+rVV10 points of a first look at a cluster (first steps chosen on PET-MAD-S v1.6.0, corrected to them), in the DFT code, 13 runs (164 atoms): 223 to 1,056 s each on 8 vCPUs (AMD EPYC, AMD EPYC 9755, Intel Xeon).", "r²SCAN+rVV10 points of a first look at a cluster (first steps chosen on PET-OMat-S v1.0.0, corrected to them), in the DFT code, 10 runs (164 atoms): 265 to 1,649 s each on 8 vCPUs (AMD EPYC, Intel Xeon).", "r²SCAN+rVV10 points that relax a cluster (first steps chosen on PET-OMat-S v1.0.0, corrected to them), in the DFT code (164 atoms): 471 s on 8 vCPUs (AMD EPYC).", "r²SCAN+rVV10 points that relax a cluster, in the DFT code, 3 runs (164 atoms): 203 to 3,822 s each on 8 vCPUs (AMD EPYC, AMD EPYC 9755, Intel Xeon).", "r²SCAN+rVV10 points that relax a cluster (first steps chosen on PET-MAD-S v1.6.0, corrected to them), in the DFT code, 2 runs (164 atoms): 432 to 1,253 s each on 8 vCPUs (Intel Xeon).", "r²SCAN+rVV10 points that relax a cluster, with the search for lower states (first steps chosen on PET-OMat-S v1.0.0, corrected to them), in the DFT code (164 atoms): 1,267 s on 16 vCPUs (AMD EPYC 9755).", "r²SCAN+rVV10 points that relax a cluster, with the search for lower states, in the DFT code, 2 runs (164 atoms): 1,457 to 1,841 s each on 16 vCPUs (AMD EPYC, Intel Xeon).", "search for a cluster's structures at the lone adatom's depth, on the learned potential PET-MAD-S v1.6.0, 3 runs (164 atoms): 450 to 585 s each on 16 vCPUs (AMD EPYC, Intel Xeon).", "search for a cluster's structures at the lone adatom's depth, on the learned potential PET-OMat-S v1.0.0, 3 runs (164 atoms): 387 to 737 s each on 16 vCPUs (AMD EPYC, Intel Xeon).", "r²SCAN+rVV10 points that relax a cluster, with the search for lower states (first steps chosen on PET-MAD-S v1.6.0, corrected to them), in the DFT code (164 atoms): 2,232 s on 16 vCPUs (Intel Xeon).", "r²SCAN+rVV10 points of a first look at a cluster (first steps chosen on PET-MAD-S v1.6.0, corrected to them), in the DFT code, 10 runs (164 atoms): 25 to 44 s each on one H100.", "r²SCAN+rVV10 points of a first look at a cluster (first steps chosen on PET-OMat-S v1.0.0, corrected to them), in the DFT code, 9 runs (164 atoms): 22 to 34 s each on one H100.", "r²SCAN+rVV10 points that relax a cluster (first steps chosen on PET-MAD-S v1.6.0, corrected to them), in the DFT code, 2 runs (164 atoms): 54 to 56 s each on one H100.", "r²SCAN+rVV10 points that relax a cluster, with the search for lower states (first steps chosen on PET-MAD-S v1.6.0, corrected to them), in the DFT code (164 atoms): 73 s on one H100.", "PBEsol points that relax a cluster, with the search for lower states (first steps chosen on PET-OMat-S v1.0.0, corrected to them), in the DFT code (164 atoms): 319 s on 16 vCPUs (AMD EPYC).", "rev-vdW-DF2 points that relax a cluster, with the search for lower states (first steps chosen on PET-OMat-S v1.0.0, corrected to them), in the DFT code (164 atoms): 1,140 s on 16 vCPUs (Intel Xeon).", "HSE06+D3(BJ) single point of a cluster on its slab, with the search for lower states, in the DFT code (164 atoms): 7,065 s on 32 vCPUs (Intel Xeon).", "r²SCAN+rVV10 single points of a cluster lifted off its slab, with the search for lower states, in the DFT code, 2 runs (4 atoms): 727 to 1,455 s each on 8 vCPUs (AMD EPYC 9755, Intel Xeon).", "PBEsol points that relax a cluster, with the search for lower states (first steps chosen on PET-MAD-S v1.6.0, corrected to them), in the DFT code (164 atoms): 263 s on 16 vCPUs (AMD EPYC).", "rev-vdW-DF2 points that relax a cluster, with the search for lower states (first steps chosen on PET-MAD-S v1.6.0, corrected to them), in the DFT code (164 atoms): 309 s on 16 vCPUs (AMD EPYC).", "HSE06+D3(BJ) single point of a cluster on its slab, with the search for lower states, in the DFT code (164 atoms): 194 s on one H100."]}